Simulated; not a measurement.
{"material": "R-3m Sr₃V₂O₈(0001) on C2/c Nb₂O₅(100)", "family": "junctions of semiconductors and insulators", "design": {"substrate": "Nb2O5", "film": "Sr3V2O8", "fit": 1}, "method": "One abrupt interface between two stoichiometric slabs in vacuum, at 0 K, with the film strained to the substrate. Indices are on the axes of each space group's standard setting. Each crystal was relaxed beforehand in r²SCAN+rVV10 in VASP. The learned potential PET-MAD ranked its faces and endings, and with D3 chose the arrangement, and but for magnetic metals and some other magnets set the film's thinning and inner displacements and each slab's far face, which DFT holds as they are. r²SCAN+rVV10 in our DFT code (PAW, 480 eV, dipole correction) relaxed up to 6 Å on each side of the interface, and the same atoms of each slab alone, for up to three pairs of endings. The values are those of the pair with the highest work of separation less the cost of its two cuts, which is the potential's less what the bare slabs gain in DFT. Band edges are those of the unstrained bulk crystals in HSE06, plus any spin–orbit shift from r²SCAN in VASP, lined up by the atoms' potentials in each slab's middle, and followed to the interface along any field there.", "check_against_measurements": {"summary": "The valence offsets were compared with published measurements on 103 pairs, whatever face was measured, and the conduction offsets on 40, many of them derived from measured gaps. They were 0.91 and 0.93 eV off (root mean square). Half of the valence offsets were within 0.38 eV, but 19 missed by over 1 eV, and the worst by 3.9 eV. Sorted afterwards, those with a face that is said to be made neutral by a partly filled plane, or with a warning of a field, did no better than predicting no change, and those with a gap of over 6 eV were about 1.2 eV off. The work and the dipole are unchecked. About a fifth of the library was added after this comparison: most of its magnets, ordered alloys and semimetals, every crystal of over 24 atoms, and those with Pr, Nd or a noble gas.", "properties": {"valence offset": {"bar": "missed, with a mean error in a change of 0.92 eV, against a bar of 0.35 and 1.76 for predicting no change", "least_change_taken_as_resolved": "0.95 eV"}, "conduction offset": {"bar": "missed, with a mean error in a change of 0.70 eV, against a bar of 0.35 and 1.42 for predicting no change", "least_change_taken_as_resolved": "0.95 eV"}}}, "known_limit": "Our DFT code often warns that a k-mesh, which is shifted off Γ, lacks the crystal's symmetry. For 107 bulk crystals with that warning, the HSE06 gaps were within 0.1 eV of VASP's. Its effect on the slabs is untested.", "warnings": ["Nothing tests how far the two crystals would react in time, or whether this interface could be grown. Other faces, endings or oxygen contents can give very different values."], "caution": "Some of these results are doubtful; see the notes after them.", "substrate": {"formula": "Nb2O5", "space_group": "C2/c", "lattice_lengths_A": [12.77, 4.868, 5.545], "face": "(100)", "cells_in_the_ending": 1, "outer_planes_before_relaxing": "O₂, Nb₂ at 0.8 Å, O₂ at 1.2 Å, O₂ at 2.5 Å", "on_the_relaxed_bare_face": "each element's outermost atom lies at a depth of 0.0 Å for O and 0.8 Å for Nb", "hse06_gap_eV": 4.11, "r2scan_rvv10_gap_without_spin_orbit_coupling_eV": 3.09, "spin_orbit_coupling_included": true, "bare_ionisation_energy_eV": 8.82, "bare_electron_affinity_eV": 4.72}, "film": {"formula": "Sr3V2O8", "space_group": "R-3m", "lattice_lengths_A": [5.579, 5.579, 20.135], "face": "(0001)", "cells_in_the_ending": 1, "outer_planes_before_relaxing": "Sr, O₃ at 0.6 Å, V at 1.2 Å, SrO at 2.5 Å", "on_the_relaxed_bare_face": "each element's outermost atom lies at a depth of 0.0 Å for Sr, 0.3 Å for O and 1.0 Å for V", "note": "The lattice lengths are the unstrained crystal's, and the bare levels the strained film's.", "hse06_gap_eV": 5.23, "r2scan_rvv10_gap_without_spin_orbit_coupling_eV": 4.06, "spin_orbit_coupling_included": true, "bare_ionisation_energy_eV": 5.34, "bare_electron_affinity_eV": 0.11}, "fit": "2 cells of Sr₃V₂O₈(0001) on 2 of Nb₂O₅(100), with [1-210] along [001], in 54.0 Å² and 162 atoms; the film is strained by +0.8% and −0.6% in the plane and +0.2% along its normal", "values": {"valence_offset_eV": 0.53, "conduction_offset_eV": 1.66, "work_of_separation_J_per_m2": 1.02, "shortest_distance_across_A": 1.96, "interface_dipole_eV": -2.95, "alignment": "staggered (type II), with the lower conduction edge in Nb₂O₅ and the higher valence edge in Sr₃V₂O₈"}, "standard_errors": {}, "definitions": {"valence_offset_eV": "The film's valence edge less the substrate's.", "conduction_offset_eV": "The film's conduction edge less the substrate's.", "work_of_separation_J_per_m2": "The energy to part the interface into two relaxed slabs, with the film still strained.", "shortest_distance_across_A": "The shortest distance between an atom of the substrate and one of the film.", "interface_dipole_eV": "How far joining raises the film's levels against the substrate's, from where a common vacuum level puts them."}, "search": ["the learned potential PET-MAD, with D3's dispersion, relaxed 32 placings, and has a work of separation of 0.99 J/m² for this one", "Nb₂O₅ ends, before relaxing and in one cell of its face, in O₂, Nb₂ at 0.8 Å, O₂ at 1.2 Å, O₂ at 2.5 Å", "Sr₃V₂O₈ ends, before relaxing and in one cell of its face, in Sr, O₃ at 0.6 Å, V at 1.2 Å, SrO at 2.5 Å"], "other_endings": [], "bonding": "shortest distance across 1.96 Å (O–Nb, the film's atom first); contacts within 1.17 times their covalent radii and 0.7 Å of both atoms' shortest: O–Nb 1.9 per nm² at 1.96 Å, Sr–O 9.3 per nm² at 2.52–2.85 Å", "structure": {"cell_A": [[0.0, 5.545, 0.0], [-9.736, 0.0, 0.0], [0.0, 0.0, 51.2]], "symbols": "O O Nb Nb O O O O O O Nb Nb O O O O Nb Nb O O O O O O Nb Nb O O O O Nb Nb O O O O O O Nb Nb O O O O Nb Nb O O O O O O Nb Nb O O O O Nb Nb O O O O O O Nb Nb O O O O Nb Nb O O O O O O Nb Nb O O Sr O O O V O Sr O V O O O Sr Sr O O O V O Sr O V O O O Sr Sr O O O V O Sr O V O O O Sr Sr O O O V O Sr O V O O O Sr Sr O O O V O Sr O V O O O Sr Sr O O O V O Sr O V O O O Sr", "substrate_atoms": 84, "positions_from_the_learned_potential_A": [[-4.73, 5.12, 6.59], [-0.14, 2.35, 6.59], [-3.79, 3.54, 7.39], [-1.09, 0.77, 7.39], [-2.54, 2.12, 7.37], [-2.33, 4.9, 7.37], [-0.51, 0.87, 9.18], [-4.36, 3.64, 9.18], [-2.15, 2.78, 10.52], [-2.72, 0.01, 10.52], [-1.18, 1.32, 10.92], [-3.68, 4.09, 10.92], [-0.35, 4.97, 11.72], [-4.52, 2.2, 11.72], [-2.08, 1.14, 12.81], [-2.79, 3.91, 12.81], [-1.26, 4.81, 13.63], [-3.61, 2.03, 13.63], [-0.28, 3.34, 14.01], [-4.59, 0.57, 14.01], [-2.92, 2.5, 15.35], [-1.95, 5.27, 15.35], [-4.59, 4.43, 16.69], [-0.28, 1.66, 16.69], [-3.61, 2.97, 17.07], [-1.26, 0.19, 17.07], [-2.79, 1.09, 17.89], [-2.08, 3.86, 17.89], [-4.51, 2.79, 19.0], [-0.34, 0.04, 18.98], [-3.72, 0.93, 19.92], [-1.23, 3.68, 19.72], [-2.7, 4.98, 20.23], [-2.12, 2.2, 20.19], [-0.35, 4.1, 21.42], [-4.28, 1.39, 21.59], [-2.19, 0.36, 22.98], [-2.69, 3.21, 23.1], [-1.1, 4.26, 23.09], [-3.51, 1.51, 23.56], [-0.3, 2.7, 24.07], [-4.69, 5.52, 23.99], [-9.59, 5.12, 6.59], [-5.01, 2.35, 6.59], [-8.66, 3.54, 7.39], [-5.95, 0.77, 7.39], [-7.41, 2.12, 7.37], [-7.2, 4.9, 7.37], [-5.38, 0.87, 9.18], [-9.22, 3.64, 9.18], [-7.02, 2.78, 10.52], [-7.58, 0.01, 10.52], [-6.05, 1.32, 10.92], [-8.55, 4.09, 10.92], [-5.22, 4.97, 11.72], [-9.38, 2.2, 11.72], [-6.95, 1.14, 12.81], [-7.65, 3.91, 12.81], [-6.13, 4.81, 13.63], [-8.48, 2.03, 13.63], [-5.14, 3.34, 14.01], [-9.46, 0.57, 14.01], [-7.79, 2.5, 15.35], [-6.82, 5.27, 15.35], [-9.46, 4.43, 16.69], [-5.14, 1.66, 16.69], [-8.48, 2.97, 17.07], [-6.13, 0.19, 17.07], [-7.65, 1.09, 17.89], [-6.95, 3.86, 17.89], [-9.38, 2.79, 18.97], [-5.23, 0.02, 19.0], [-8.55, 0.91, 19.77], [-6.05, 3.69, 19.76], [-7.59, 5.0, 20.16], [-7.03, 2.24, 20.19], [-5.46, 4.19, 21.54], [-9.13, 1.27, 21.61], [-7.21, 0.28, 23.77], [-7.57, 3.06, 23.28], [-5.97, 4.23, 23.32], [-8.65, 1.48, 23.38], [-5.13, 2.76, 24.09], [-9.74, 5.42, 24.13], [-8.55, 1.22, 44.61], [-6.42, 5.49, 44.18], [-5.91, 2.79, 44.32], [-3.66, 0.89, 44.02], [-6.9, 3.96, 43.59], [-3.54, 3.8, 42.33], [-5.42, 1.3, 42.19], [-6.66, 3.82, 41.91], [-3.66, 3.95, 40.64], [-4.48, 2.58, 40.05], [-4.45, 5.37, 40.16], [-6.93, 1.18, 40.03], [-6.9, 3.94, 39.5], [-5.28, 1.19, 38.08], [-7.71, 2.57, 37.48], [-7.73, 5.34, 37.49], [-5.27, 3.92, 37.47], [-3.66, 3.96, 36.89], [-5.29, 1.17, 35.67], [-6.9, 3.95, 35.43], [-3.64, 3.96, 35.19], [-5.28, 1.17, 33.97], [-6.1, 5.33, 33.38], [-6.06, 2.56, 33.37], [-8.53, 3.97, 33.38], [-3.66, 3.94, 32.78], [-6.9, 3.96, 31.36], [-4.5, 2.56, 30.75], [-4.38, 5.34, 30.65], [-6.87, 1.05, 30.86], [-5.3, 1.16, 30.16], [-7.05, 3.68, 29.06], [-8.41, 1.44, 28.72], [-5.55, 1.24, 28.5], [-6.8, 3.98, 27.41], [-7.55, 2.68, 26.58], [-7.67, 5.36, 26.94], [-5.19, 4.14, 26.94], [-5.67, 1.14, 26.03], [-3.69, 3.99, 44.61], [-1.55, 2.72, 44.18], [-1.04, 0.02, 44.32], [-8.53, 3.66, 44.02], [-2.03, 1.19, 43.59], [-8.4, 1.03, 42.33], [-0.55, 4.07, 42.19], [-1.79, 1.05, 41.91], [-8.52, 1.17, 40.64], [-9.35, 5.35, 40.05], [-9.32, 2.6, 40.16], [-2.06, 3.95, 40.03], [-2.03, 1.17, 39.5], [-0.41, 3.96, 38.08], [-2.84, 5.34, 37.48], [-2.87, 2.57, 37.49], [-0.4, 1.15, 37.47], [-8.52, 1.18, 36.89], [-0.42, 3.94, 35.67], [-2.03, 1.18, 35.43], [-8.51, 1.19, 35.19], [-0.41, 3.94, 33.97], [-1.23, 2.56, 33.38], [-1.19, 5.33, 33.37], [-3.67, 1.2, 33.38], [-8.52, 1.17, 32.78], [-2.03, 1.19, 31.36], [-9.52, 5.53, 30.64], [-9.21, 2.7, 30.93], [-2.01, 3.86, 30.81], [-0.39, 3.97, 30.24], [-2.66, 1.36, 28.42], [-3.48, 3.84, 28.7], [-0.39, 3.68, 28.6], [-2.09, 0.92, 26.87], [-2.22, 4.8, 26.72], [-3.06, 1.6, 25.47], [-0.47, 1.32, 26.81], [-9.68, 4.0, 26.21]], "relaxed_positions_A": [[-4.73, 5.12, 6.59], [-0.14, 2.35, 6.59], [-3.79, 3.54, 7.39], [-1.09, 0.77, 7.39], [-2.54, 2.12, 7.37], [-2.33, 4.9, 7.37], [-0.51, 0.87, 9.18], [-4.36, 3.64, 9.18], [-2.15, 2.78, 10.52], [-2.72, 0.01, 10.52], [-1.18, 1.32, 10.92], [-3.68, 4.09, 10.92], [-0.35, 4.97, 11.72], [-4.52, 2.2, 11.72], [-2.08, 1.14, 12.81], [-2.79, 3.91, 12.81], [-1.26, 4.81, 13.63], [-3.61, 2.03, 13.63], [-0.28, 3.34, 14.01], [-4.59, 0.57, 14.01], [-2.92, 2.5, 15.35], [-1.95, 5.27, 15.35], [-4.59, 4.43, 16.69], [-0.28, 1.66, 16.69], [-3.61, 2.97, 17.07], [-1.26, 0.19, 17.07], [-2.79, 1.09, 17.89], [-2.08, 3.86, 17.89], [-4.51, 2.8, 19.01], [-0.34, 0.04, 18.98], [-3.72, 0.94, 19.91], [-1.22, 3.69, 19.73], [-2.69, 4.99, 20.23], [-2.12, 2.21, 20.19], [-0.33, 4.12, 21.41], [-4.28, 1.39, 21.59], [-2.19, 0.36, 22.96], [-2.69, 3.23, 23.09], [-1.11, 4.29, 23.07], [-3.5, 1.54, 23.56], [-0.32, 2.71, 24.05], [-4.7, 5.53, 23.99], [-9.59, 5.12, 6.59], [-5.01, 2.35, 6.59], [-8.66, 3.54, 7.39], [-5.95, 0.77, 7.39], [-7.41, 2.12, 7.37], [-7.2, 4.9, 7.37], [-5.38, 0.87, 9.18], [-9.22, 3.64, 9.18], [-7.02, 2.78, 10.52], [-7.58, 0.01, 10.52], [-6.05, 1.32, 10.92], [-8.55, 4.09, 10.92], [-5.22, 4.97, 11.72], [-9.38, 2.2, 11.72], [-6.95, 1.14, 12.81], [-7.65, 3.91, 12.81], [-6.13, 4.81, 13.63], [-8.48, 2.03, 13.63], [-5.14, 3.34, 14.01], [-9.46, 0.57, 14.01], [-7.79, 2.5, 15.35], [-6.82, 5.27, 15.35], [-9.46, 4.43, 16.69], [-5.14, 1.66, 16.69], [-8.48, 2.97, 17.07], [-6.13, 0.19, 17.07], [-7.65, 1.09, 17.89], [-6.95, 3.86, 17.89], [-9.38, 2.79, 18.97], [-5.22, 0.03, 19.0], [-8.56, 0.93, 19.79], [-6.04, 3.7, 19.77], [-7.58, 5.02, 20.16], [-7.03, 2.25, 20.18], [-5.46, 4.2, 21.54], [-9.13, 1.29, 21.61], [-7.22, 0.29, 23.78], [-7.57, 3.07, 23.29], [-5.96, 4.25, 23.33], [-8.65, 1.51, 23.4], [-5.14, 2.76, 24.07], [-9.74, 5.41, 24.12], [-8.56, 1.22, 44.61], [-6.43, 5.49, 44.18], [-5.92, 2.79, 44.32], [-3.67, 0.89, 44.02], [-6.91, 3.96, 43.59], [-3.55, 3.8, 42.32], [-5.43, 1.3, 42.18], [-6.67, 3.82, 41.9], [-3.67, 3.94, 40.64], [-4.49, 2.58, 40.05], [-4.46, 5.37, 40.15], [-6.94, 1.18, 40.03], [-6.91, 3.94, 39.5], [-5.29, 1.19, 38.08], [-7.72, 2.57, 37.48], [-7.75, 5.34, 37.48], [-5.28, 3.92, 37.47], [-3.67, 3.96, 36.88], [-5.3, 1.17, 35.67], [-6.91, 3.95, 35.43], [-3.65, 3.96, 35.18], [-5.29, 1.17, 33.97], [-6.11, 5.33, 33.37], [-6.07, 2.56, 33.37], [-8.54, 3.97, 33.38], [-3.67, 3.94, 32.77], [-6.91, 3.96, 31.35], [-4.55, 2.56, 30.77], [-4.38, 5.35, 30.67], [-6.9, 1.01, 30.82], [-5.32, 1.15, 30.16], [-6.92, 3.69, 29.04], [-8.43, 1.44, 28.74], [-5.51, 1.21, 28.49], [-6.82, 3.98, 27.37], [-7.61, 2.67, 26.58], [-7.69, 5.37, 26.93], [-5.23, 4.12, 26.81], [-5.7, 1.16, 26.03], [-3.7, 3.99, 44.61], [-1.57, 2.72, 44.18], [-1.05, 0.01, 44.32], [-8.54, 3.66, 44.02], [-2.04, 1.19, 43.59], [-8.41, 1.03, 42.32], [-0.56, 4.07, 42.18], [-1.8, 1.05, 41.9], [-8.53, 1.17, 40.64], [-9.36, 5.35, 40.05], [-9.33, 2.6, 40.15], [-2.07, 3.95, 40.03], [-2.04, 1.17, 39.5], [-0.42, 3.96, 38.08], [-2.85, 5.34, 37.48], [-2.88, 2.57, 37.48], [-0.41, 1.15, 37.47], [-8.54, 1.18, 36.88], [-0.43, 3.94, 35.67], [-2.04, 1.18, 35.43], [-8.52, 1.19, 35.18], [-0.42, 3.94, 33.97], [-1.24, 2.56, 33.37], [-1.21, 5.33, 33.37], [-3.68, 1.2, 33.38], [-8.53, 1.17, 32.77], [-2.04, 1.19, 31.35], [-9.57, 5.54, 30.63], [-9.19, 2.73, 30.93], [-2.02, 3.81, 30.75], [-0.39, 3.96, 30.22], [-2.65, 1.43, 28.43], [-3.62, 3.82, 28.72], [-0.28, 3.67, 28.58], [-2.11, 0.93, 26.9], [-2.27, 4.8, 26.8], [-3.07, 1.6, 25.47], [-0.48, 1.28, 26.79], [-9.72, 4.01, 26.22]], "largest_force_eV_per_A": 0.077}, "notes_on_the_results": {"warnings": ["The joined cell has rearranged, moving an atom of O in Sr₃V₂O₈ by 1.5 Å, and another search could end elsewhere."]}, "run_times": ["structure search with the learned potential PET-MAD and D3 (162 atoms): 448 s on 16 vCPUs (AMD EPYC).", "r²SCAN+rVV10 potentials and edges of a bulk crystal in our DFT code, 2 runs (13 to 14 atoms): 8 to 11 s each on 16 vCPUs (AMD EPYC, Intel Xeon).", "HSE06 band edges of a bulk crystal in our DFT code, 2 runs (13 to 14 atoms): 19 to 22 s each on 16 vCPUs (AMD EPYC, Intel Xeon).", "r²SCAN+rVV10 relaxation of a slab in our DFT code, 3 runs (78 to 162 atoms): 52 to 720 s each on 16 vCPUs (AMD EPYC, Intel Xeon).", "r²SCAN+rVV10 single point of a slab in our DFT code, 3 runs (78 to 162 atoms): 27 to 144 s each on 16 vCPUs (AMD EPYC, Intel Xeon)."]}